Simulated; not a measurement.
{"material": "P6₃mc ZnO(10-10) on P6₃/mmc GaS(0001)", "family": "junctions of semiconductors and insulators", "design": {"substrate": "GaS", "film": "ZnO", "fit": 1}, "method": "One abrupt interface between two stoichiometric slabs in vacuum, at 0 K, with the film strained to the substrate. Indices are on the axes of each space group's standard setting. Each crystal was relaxed beforehand in r²SCAN+rVV10 in VASP. The learned potential PET-MAD ranked its faces and endings, and with D3 chose the arrangement, and but for magnetic metals and some other magnets set the film's thinning and inner displacements and each slab's far face, which DFT holds as they are. r²SCAN+rVV10 in our DFT code (PAW, 480 eV, dipole correction) relaxed up to 6 Å on each side of the interface, and the same atoms of each slab alone, for up to three pairs of endings. The values are those of the pair with the highest work of separation less the cost of its two cuts, which is the potential's less what the bare slabs gain in DFT. Band edges are those of the unstrained bulk crystals in HSE06, plus any spin–orbit shift from r²SCAN in VASP, lined up by the atoms' potentials in each slab's middle, and followed to the interface along any field there.", "check_against_measurements": {"summary": "The valence offsets were compared with published measurements on 103 pairs, whatever face was measured, and the conduction offsets on 40, many of them derived from measured gaps. They were 0.91 and 0.93 eV off (root mean square). Half of the valence offsets were within 0.38 eV, but 19 missed by over 1 eV, and the worst by 3.9 eV. Sorted afterwards, those with a face that is said to be made neutral by a partly filled plane, or with a warning of a field, did no better than predicting no change, and those with a gap of over 6 eV were about 1.2 eV off. The work and the dipole are unchecked. About a fifth of the library was added after this comparison: most of its magnets, ordered alloys and semimetals, every crystal of over 24 atoms, and those with Pr, Nd or a noble gas.", "properties": {"valence offset": {"bar": "missed, with a mean error in a change of 0.92 eV, against a bar of 0.35 and 1.76 for predicting no change", "least_change_taken_as_resolved": "0.95 eV"}, "conduction offset": {"bar": "missed, with a mean error in a change of 0.70 eV, against a bar of 0.35 and 1.42 for predicting no change", "least_change_taken_as_resolved": "0.95 eV"}}}, "warnings": ["Nothing tests how far the two crystals would react in time, or whether this interface could be grown. Other faces, endings or oxygen contents can give very different values."], "substrate": {"formula": "GaS", "space_group": "P6_3/mmc", "lattice_lengths_A": [3.578, 3.578, 15.471], "face": "(0001)", "cells_in_the_ending": 1, "outer_planes_before_relaxing": "S, Ga at 1.1 Å", "on_the_relaxed_bare_face": "each element's outermost atom lies at a depth of 0.0 Å for S and 1.1 Å for Ga", "hse06_gap_eV": 2.28, "r2scan_rvv10_gap_without_spin_orbit_coupling_eV": 1.82, "spin_orbit_coupling_included": true, "bare_ionisation_energy_eV": 6.06, "bare_electron_affinity_eV": 3.79}, "film": {"formula": "ZnO", "space_group": "P6_3mc", "lattice_lengths_A": [3.232, 3.232, 5.202], "face": "(10-10)", "cells_in_the_ending": 1, "outer_planes_before_relaxing": "ZnO, ZnO at 0.9 Å, ZnO at 2.8 Å", "on_the_relaxed_bare_face": "each element's outermost atom lies at a depth of 0.0 Å for O and 0.4 Å for Zn", "note": "The lattice lengths are the unstrained crystal's, and the bare levels the strained film's.", "hse06_gap_eV": 2.52, "r2scan_rvv10_gap_without_spin_orbit_coupling_eV": 1.19, "spin_orbit_coupling_included": true, "bare_ionisation_energy_eV": 7.22, "bare_electron_affinity_eV": 4.69}, "fit": "2 cells of ZnO(10-10) on 3 of GaS(0001), with [1-213] along [1-100], in 33.3 Å² and 100 atoms; the film is strained by +3.2% and −4.1% in the plane and +0.8% along its normal", "values": {"valence_offset_eV": -0.7, "conduction_offset_eV": -0.46, "work_of_separation_J_per_m2": 0.41, "shortest_distance_across_A": 3.05, "interface_dipole_eV": 0.45, "alignment": "staggered (type II), with the lower conduction edge in ZnO and the higher valence edge in GaS"}, "standard_errors": {}, "definitions": {"valence_offset_eV": "The film's valence edge less the substrate's.", "conduction_offset_eV": "The film's conduction edge less the substrate's.", "work_of_separation_J_per_m2": "The energy to part the interface into two relaxed slabs, with the film still strained.", "shortest_distance_across_A": "The shortest distance between an atom of the substrate and one of the film.", "interface_dipole_eV": "How far joining raises the film's levels against the substrate's, from where a common vacuum level puts them."}, "search": ["the learned potential PET-MAD, with D3's dispersion, relaxed 32 placings, and has a work of separation of 0.42 J/m² for this one", "GaS ends, before relaxing and in one cell of its face, in S, Ga at 1.1 Å", "ZnO ends, before relaxing and in one cell of its face, in ZnO, ZnO at 0.9 Å, ZnO at 2.8 Å"], "other_endings": [], "bonding": "shortest distance across 3.05 Å (O–S, the film's atom first); contacts within 1.17 times their covalent radii and 0.7 Å of both atoms' shortest: none", "structure": {"cell_A": [[0.0, 6.198, 0.0], [-5.368, -3.099, 0.0], [0.0, 0.0, 57.6]], "symbols": "S Ga Ga S S Ga Ga S S Ga Ga S S Ga Ga S S Ga Ga S S Ga Ga S S Ga Ga S S Ga Ga S S Ga Ga S Zn O Zn O Zn O Zn O Zn O Zn O Zn O Zn O Zn O Zn O Zn O Zn O Zn O Zn O Zn O Zn O Zn O Zn O Zn O Zn O Zn O Zn O Zn O Zn O Zn O Zn O Zn O Zn O Zn O Zn O Zn O Zn O", "substrate_atoms": 36, "positions_from_the_learned_potential_A": [[-3.58, 2.07, 7.18], [-1.79, 1.04, 8.26], [-1.79, 1.03, 10.71], [-3.58, 2.07, 11.79], [-1.79, 1.03, 14.94], [-3.58, 2.07, 16.01], [-3.58, 2.07, 18.45], [-1.79, 1.03, 19.52], [-3.58, 2.07, 22.67], [-1.79, 1.03, 23.76], [-1.79, 1.03, 26.21], [-3.59, 2.03, 27.26], [-5.37, -1.03, 7.18], [-3.58, -2.06, 8.26], [-3.58, 4.13, 10.71], [-5.37, -1.03, 11.79], [-3.58, -2.07, 14.94], [-5.37, -1.03, 16.01], [-5.37, -1.03, 18.45], [-3.58, -2.07, 19.52], [-5.37, -1.03, 22.67], [-3.57, 4.13, 23.75], [-3.58, 4.1, 26.21], [-5.35, -1.02, 27.22], [-1.79, -1.03, 7.18], [-0.0, 4.13, 8.26], [-5.37, 1.03, 10.71], [-1.79, 5.16, 11.79], [-5.37, 1.03, 14.94], [-1.79, 5.16, 16.01], [-1.79, 5.16, 18.45], [-5.37, 1.03, 19.52], [-1.79, 5.16, 22.67], [-0.01, 4.14, 23.72], [-5.35, 1.02, 26.14], [-1.77, 5.14, 27.29], [-4.86, 3.03, 50.06], [-3.07, -0.07, 50.42], [-2.08, 4.76, 49.56], [-3.05, 3.06, 49.42], [-3.42, 2.42, 47.54], [-1.71, -0.82, 47.63], [-3.4, -0.64, 46.66], [-4.39, -2.36, 46.62], [-4.75, 3.21, 44.79], [-3.06, -0.05, 44.8], [-2.07, 4.76, 43.82], [-3.06, 3.05, 43.81], [-3.41, 2.43, 41.97], [-1.71, -0.83, 41.98], [-3.41, -0.66, 41.0], [-4.4, -2.38, 40.99], [-4.75, 3.21, 39.15], [-3.06, -0.05, 39.16], [-2.07, 4.76, 38.18], [-3.06, 3.05, 38.17], [-3.41, 2.43, 36.33], [-1.71, -0.83, 36.34], [-3.41, -0.66, 35.35], [-4.4, -2.38, 35.35], [-4.75, 3.23, 33.5], [-3.07, -0.03, 33.53], [-4.78, 0.11, 32.59], [-0.38, 1.51, 32.53], [-3.42, 2.41, 30.63], [-1.74, -0.8, 30.75], [-3.53, -0.83, 30.07], [-4.42, -2.41, 29.76], [-2.17, 1.48, 50.06], [-0.39, 4.58, 50.42], [-4.76, 0.11, 49.56], [-0.37, 1.51, 49.42], [-0.74, 0.87, 47.54], [-4.4, 0.73, 47.63], [-0.72, 4.0, 46.66], [-1.71, 2.29, 46.62], [-2.07, 1.66, 44.79], [-0.37, 4.6, 44.8], [-4.75, 0.11, 43.82], [-0.37, 1.5, 43.81], [-0.73, 0.89, 41.97], [-4.4, 0.72, 41.98], [-0.73, 3.98, 41.0], [-1.71, 2.27, 40.99], [-2.07, 1.66, 39.15], [-0.37, 4.6, 39.16], [-4.75, 0.11, 38.18], [-0.37, 1.5, 38.17], [-0.73, 0.89, 36.33], [-4.4, 0.72, 36.34], [-0.73, 3.98, 35.35], [-1.71, 2.27, 35.35], [-2.07, 1.67, 33.51], [-0.37, 4.61, 33.53], [-2.09, 4.74, 32.61], [-3.07, 3.04, 32.53], [-0.74, 0.9, 30.62], [-4.43, 0.73, 30.7], [-0.86, 3.87, 29.99], [-1.74, 2.26, 29.75]], "relaxed_positions_A": [[-3.58, 2.07, 7.18], [-1.79, 1.04, 8.26], [-1.79, 1.03, 10.71], [-3.58, 2.07, 11.79], [-1.79, 1.03, 14.94], [-3.58, 2.07, 16.01], [-3.58, 2.07, 18.45], [-1.79, 1.03, 19.52], [-3.58, 2.07, 22.67], [-1.79, 1.03, 23.75], [-1.79, 1.05, 26.2], [-3.6, 2.05, 27.25], [-5.37, -1.03, 7.18], [-3.58, -2.06, 8.26], [-3.58, 4.13, 10.71], [-5.37, -1.03, 11.79], [-3.58, -2.07, 14.94], [-5.37, -1.03, 16.01], [-5.37, -1.03, 18.45], [-3.58, -2.07, 19.52], [-5.37, -1.03, 22.67], [-3.57, 4.13, 23.75], [-3.57, 4.12, 26.19], [-5.34, -1.0, 27.22], [-1.79, -1.03, 7.18], [-0.0, 4.13, 8.26], [-5.37, 1.03, 10.71], [-1.79, 5.16, 11.79], [-5.37, 1.03, 14.94], [-1.79, 5.16, 16.01], [-1.79, 5.16, 18.45], [-5.37, 1.03, 19.52], [-1.79, 5.16, 22.67], [-0.0, 4.14, 23.72], [-5.35, 1.04, 26.13], [-1.77, 5.16, 27.26], [-4.86, 3.04, 50.07], [-3.08, -0.06, 50.43], [-2.08, 4.76, 49.57], [-3.06, 3.06, 49.43], [-3.42, 2.43, 47.55], [-1.72, -0.82, 47.64], [-3.41, -0.64, 46.67], [-4.4, -2.35, 46.63], [-4.76, 3.21, 44.8], [-3.06, -0.05, 44.81], [-2.07, 4.76, 43.83], [-3.06, 3.05, 43.82], [-3.41, 2.44, 41.98], [-1.72, -0.82, 41.99], [-3.41, -0.66, 41.01], [-4.4, -2.37, 41.0], [-4.76, 3.21, 39.16], [-3.06, -0.05, 39.17], [-2.07, 4.76, 38.19], [-3.06, 3.05, 38.18], [-3.41, 2.44, 36.34], [-1.72, -0.82, 36.35], [-3.41, -0.66, 35.37], [-4.4, -2.37, 35.36], [-4.76, 3.23, 33.51], [-3.07, -0.03, 33.54], [-4.78, 0.11, 32.6], [-0.38, 1.51, 32.54], [-3.43, 2.42, 30.64], [-1.74, -0.8, 30.76], [-3.52, -0.82, 30.05], [-4.42, -2.4, 29.77], [-2.18, 1.49, 50.07], [-0.39, 4.59, 50.43], [-4.77, 0.11, 49.57], [-0.38, 1.51, 49.43], [-0.74, 0.88, 47.55], [-4.4, 0.73, 47.64], [-0.72, 4.01, 46.67], [-1.71, 2.29, 46.63], [-2.07, 1.66, 44.8], [-0.38, 4.6, 44.81], [-4.76, 0.11, 43.83], [-0.38, 1.5, 43.82], [-0.73, 0.89, 41.98], [-4.4, 0.73, 41.99], [-0.73, 3.99, 41.01], [-1.72, 2.28, 41.0], [-2.07, 1.66, 39.16], [-0.38, 4.6, 39.17], [-4.76, 0.11, 38.19], [-0.38, 1.5, 38.18], [-0.73, 0.89, 36.34], [-4.4, 0.73, 36.35], [-0.73, 3.99, 35.37], [-1.72, 2.28, 35.36], [-2.07, 1.68, 33.51], [-0.38, 4.62, 33.54], [-2.09, 4.75, 32.62], [-3.07, 3.06, 32.54], [-0.75, 0.9, 30.63], [-4.44, 0.73, 30.71], [-0.86, 3.87, 30.0], [-1.74, 2.28, 29.76]], "largest_force_eV_per_A": 0.058}, "run_times": ["structure search with the learned potential PET-MAD and D3 (100 atoms): 148 s on 16 vCPUs (AMD EPYC).", "r²SCAN+rVV10 potentials and edges of a bulk crystal in our DFT code, 2 runs (4 to 8 atoms): 4 to 5 s each on 16 vCPUs (AMD EPYC).", "HSE06 band edges of a bulk crystal in our DFT code, 2 runs (4 to 8 atoms): 5 to 13 s each on 16 vCPUs (AMD EPYC, Intel Xeon).", "r²SCAN+rVV10 relaxation of a slab in our DFT code, 3 runs (36 to 100 atoms): 27 to 166 s each on 16 vCPUs (AMD EPYC, Intel Xeon).", "r²SCAN+rVV10 single point of a slab in our DFT code, 3 runs (36 to 100 atoms): 11 to 78 s each on 16 vCPUs (AMD EPYC)."]}